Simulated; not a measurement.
{"series": "180° walls in monolayers of NbOI₂'s type, with Ti and X", "what_changes": "the element X", "about": "These values are gathered from the members' own records, and the series may have further members that aren't given here. A pair of members is compared in the methods that have both. The methods disagree on it if two put it in opposite orders, each by more than any stated margin, and it's otherwise too close to tell if one is within that margin. Signs are counted likewise. A percentage is null where the mean size is within the margin. Agreement between methods doesn't show that they're right.", "quantities": [{"quantity": "the lower wall's energy in the wider stripes, in meV/Å", "methods_and_checks": ["Plane-wave PAW DFT in VASP, for free-standing layers with static nuclei, each in its method's own structure. Each layer's type of structure is assumed, and it may never have been made in that form. These walls weren't checked against measurements."], "members": [{"member": "TiOBr₂", "r²SCAN+rVV10": 0.08, "PBEsol": 0.5, "LDA": 0.44}, {"member": "TiOCl₂", "r²SCAN+rVV10": -0.43, "PBEsol": 0.2, "LDA": 0.27}, {"member": "TiOI₂", "note": "Its own record lists a doubt.", "r²SCAN+rVV10": 0.36, "PBEsol": 0.66, "LDA": 0.11}], "agreement": {"margin": 0.1, "all methods": {"on_each_member's_sign": {"agree": 1, "disagree": 1, "too_close_to_tell": 1}, "on_each_pair's_order": {"agree": 1, "disagree": 2}}, "PBEsol against r²SCAN+rVV10": {"on_each_member's_sign": {"agree": 1, "disagree": 1, "too_close_to_tell": 1}, "on_each_pair's_order": {"agree": 3, "disagree": 0}, "mean_difference": 0.45, "mean_absolute_difference_as_percent_of_the_mean_size": 155.2, "mean_absolute_difference_in_changes_between_members_as_percent_of_their_mean_size": 41.8}, "LDA against r²SCAN+rVV10": {"on_each_member's_sign": {"agree": 1, "disagree": 1, "too_close_to_tell": 1}, "on_each_pair's_order": {"agree": 1, "disagree": 2}, "mean_difference": 0.27, "mean_absolute_difference_as_percent_of_the_mean_size": 150.6, "mean_absolute_difference_in_changes_between_members_as_percent_of_their_mean_size": 120.3}}}]}